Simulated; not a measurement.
{"formula": "Zr13S24", "space_group": "P-1", "property": "orbital make-up of the electronic states", "method": {"name": "r²SCAN, with Löwdin's projections of the states", "program": "our DFT code", "known_error": "In our tests on 61 crystals, our DFT code and VASP agreed within 0.05 eV on a centre and 1 point on a share nine times in ten, but another choice of orbitals often changes a share by 10 to 60% of itself, and typically moves a centre by 0.1 eV, or by 0.3 for an early metal's d and 0.7 for a metal's p."}, "notes": ["Our DFT code projects the states on free atoms' orbitals, made orthogonal by Löwdin's method, and our own script averages over energy, so counts and shares are approximate.", "A shell's centre is the mean energy of the middle 80% of its filled states, over all its element's atoms, and its marks are the means around their 10% and 90% points. Its count includes its share of the bonds, so a formally empty shell has one too.", "Energies are from the Fermi level, and states are counted down to −17 eV. A shell may have gaps between its marks, so its centre is a mean and needn't be a level. Weight in a distant band can pull a mark far out, and the centre too.", "Densities of states are of both spins, and are converged to about 5%, except beside narrow peaks and in dips. Those at the Fermi level are averaged over about 0.1 eV, so beside a steep edge they take in its tail.", "The rest of the states lies in shells that aren't named, such as most elements' outer s, or in no orbital, as between the atoms. Most metals' empty p shells aren't projected on, so their neighbours' counts and shares take in part of that weight."], "values": {"filled_shells": {"Zr 4d": {"electrons_per_atom": 2.7, "centre_eV": null, "lower_mark_eV": null, "upper_mark_eV": -1.7}, "S 3p": {"electrons_per_atom": 4.6, "centre_eV": -3.83, "lower_mark_eV": -5.4, "upper_mark_eV": -2.4}}, "states_at_the_fermi_level_per_eV_per_atom": 0.34, "mean_states_per_eV_per_atom_in_ranges_from_the_fermi_level": {"−1.5 to 0 eV": 0.074, "−0.3 to 0 eV": 0.19, "0 to 0.3 eV": 0.4, "0 to 1.5 eV": 0.62}, "shares_at_the_fermi_level_percent": {"Zr 4d": 76, "S 3p": 18, "the rest": 6}, "states_at_the_fermi_level_per_eV_per_atom_of_its_element": {"Zr 4d": 0.73, "S 3p": 0.093}}, "structure": {"cell": {"a": 9.53, "b": 9.534, "c": 11.012, "alpha": 67.29, "beta": 67.23, "gamma": 83.78}, "sites": [["Zr", "1a", 0, 0, 0], ["Zr", "1c", 0, 0.5, 0], ["Zr", "1d", 0.5, 0, 0], ["Zr", "2i", 0.0055, 0.5044, 0.6602], ["Zr", "2i", 0.249, 0.2577, 0.1667], ["Zr", "2i", 0.2505, 0.2561, 0.4959], ["Zr", "2i", 0.2598, 0.2594, 0.8271], ["Zr", "2i", 0.4916, 0.0012, 0.3346], ["S", "2i", 0.0386, 0.7077, 0.0849], ["S", "2i", 0.0368, 0.7044, 0.4175], ["S", "2i", 0.0362, 0.7026, 0.7546], ["S", "2i", 0.2089, 0.0445, 0.0815], ["S", "2i", 0.2109, 0.0447, 0.7499], ["S", "2i", 0.211, 0.0501, 0.4128], ["S", "2i", 0.2853, 0.4574, 0.2527], ["S", "2i", 0.288, 0.4582, 0.9194], ["S", "2i", 0.2906, 0.4583, 0.5818], ["S", "2i", 0.4586, 0.7967, 0.2481], ["S", "2i", 0.4664, 0.7987, 0.5779], ["S", "2i", 0.4653, 0.7986, 0.913]], "relaxed_in": "r²SCAN", "starting_structure": "a guess, made by putting other elements into another crystal's structure, and relaxing or resizing it with learned potentials"}, "ground_state": {"method": "r²SCAN", "program": "our DFT code", "energy_above_hull_meV_per_atom": 16, "magnetic_order": "none"}, "notes_on_the_results": {"notes": ["Part of Zr 4d lies far down, among the s bands, which pull its lower mark down to −10.9 eV, and can pull its centre too, which comes out at −4.54 eV, so neither is given as a value.", "Within 1.5 eV of the Fermi level the density of states, per eV and atom and averaged over about 0.1 eV, is highest (0.84) at +0.55 eV. Unaveraged, it is under 0.002, as in a gap or a very light band, from about −1.69 to −0.59 eV.", "The remaining notes are on the crystal's structure and ground state.", "The ground state's Fermi level lies about 0.6 eV above a gap of about 1.1 eV, with 4 electrons between them for every 37 atoms."]}, "run_times": {"this_property": ["Our DFT code, r²SCAN single point with density of states (37 atoms, 4×4×4 k-mesh, 448-point k-mesh for the density of states): 5.2 min on 16 vCPUs (AMD EPYC)."]}}